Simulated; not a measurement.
{"series": "Adsorption of H2 on monoclinic ZrO₂(-111)", "what_changes": "how the surface is ended", "about": "These values are gathered from the members' own records, and the series may have further members that aren't given here. A pair of members is compared in the methods that have both. The methods disagree on it if two put it in opposite orders, each by more than any stated margin, and it's otherwise too close to tell if one is within that margin. Signs are counted likewise. A percentage is null where the mean size is within the margin. Agreement between methods doesn't show that they're right.", "quantities": [{"quantity": "adsorption energy, in eV", "methods_and_checks": ["Plane-wave PAW DFT, with one adsorbate in a periodic slab's cell. A learned potential proposed the poses, r²SCAN+rVV10 relaxed the best, and the other functionals took its lowest structure, which they relaxed again on metals and left as it was elsewhere, so another form may be lower in them. Each value is for the lowest structure found in which the adsorbate stays whole, counted from the clean slab and the free adsorbate, and is negative for binding. A member that reacted in every start, or in effect in its lowest structure, is missing. Reactions weren't searched for and no barrier was calculated, so a member with no remark on a lower product may be only metastable too. Members can also differ in their cell, as each one's coverage shows, and unlike surfaces in their slab's thickness and in how fully they're ended."], "members": [{"member": "bare monoclinic ZrO₂(-111)", "note": "0.8 per nm²; H partly bonded to the surface's Zr at 2.53 Å", "r²SCAN+rVV10": -0.19, "rev-vdW-DF2": -0.15, "RPBE-D3": -0.12, "HSE06-D3": -0.2, "ωB97M-V": -0.2}, {"member": "fluorinated monoclinic ZrO₂(-111), with 18.0 F per nm²", "note": "0.8 per nm²; no bond to the surface; counted from a metastable form of the clean slab; its class is unchecked against measurements", "r²SCAN+rVV10": -0.1, "rev-vdW-DF2": -0.07, "RPBE-D3": -0.09, "HSE06-D3": -0.11, "ωB97M-V": -0.12}, {"member": "hydroxylated monoclinic ZrO₂(-111), with 4.5 bridging OH per nm²", "note": "0.8 per nm²; H partly bonded to the surface's Zr at 2.58 Å; its class is unchecked against measurements", "r²SCAN+rVV10": -0.18, "rev-vdW-DF2": -0.14, "RPBE-D3": -0.13, "HSE06-D3": -0.19, "ωB97M-V": -0.19}], "agreement": {"margin": 0.05, "all methods": {"on_each_member's_sign": {"agree": 3, "disagree": 0}, "on_each_pair's_order": {"agree": 0, "disagree": 0, "too_close_to_tell": 3}}, "rev-vdW-DF2 against r²SCAN+rVV10": {"on_each_member's_sign": {"agree": 3, "disagree": 0}, "on_each_pair's_order": {"agree": 2, "disagree": 0, "too_close_to_tell": 1}, "mean_difference": 0.0367, "mean_absolute_difference_as_percent_of_the_mean_size": 23.4, "mean_absolute_difference_in_changes_between_members_as_percent_of_their_mean_size": 11.1}, "RPBE-D3 against r²SCAN+rVV10": {"on_each_member's_sign": {"agree": 3, "disagree": 0}, "on_each_pair's_order": {"agree": 0, "disagree": 0, "too_close_to_tell": 3}, "mean_difference": 0.0433, "mean_absolute_difference_as_percent_of_the_mean_size": 27.7, "mean_absolute_difference_in_changes_between_members_as_percent_of_their_mean_size": 66.7}, "HSE06-D3 against r²SCAN+rVV10": {"on_each_member's_sign": {"agree": 3, "disagree": 0}, "on_each_pair's_order": {"agree": 2, "disagree": 0, "too_close_to_tell": 1}, "mean_difference": -0.01, "mean_absolute_difference_as_percent_of_the_mean_size": 6.4, "mean_absolute_difference_in_changes_between_members_as_percent_of_their_mean_size": 0.0}, "ωB97M-V against r²SCAN+rVV10": {"on_each_member's_sign": {"agree": 3, "disagree": 0}, "on_each_pair's_order": {"agree": 2, "disagree": 0, "too_close_to_tell": 1}, "mean_difference": -0.0133, "mean_absolute_difference_as_percent_of_the_mean_size": 8.5, "mean_absolute_difference_in_changes_between_members_as_percent_of_their_mean_size": 11.1}}}]}